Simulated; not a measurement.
{"formula": "NaRa4Bi3O12", "space_group": "Im-3m", "property": "orbital make-up of the electronic states", "method": {"name": "r²SCAN, with Löwdin's projections of the states", "program": "our DFT code", "known_error": "In our tests on 61 crystals, our DFT code and VASP agreed within 0.05 eV on a centre and 1 point on a share nine times in ten, but another choice of orbitals often changes a share by 10 to 60% of itself, and typically moves a centre by 0.1 eV, or by 0.3 for an early metal's d and 0.7 for a metal's p."}, "notes": ["Our DFT code projects the states on free atoms' orbitals, made orthogonal by Löwdin's method, and our own script averages over energy, so counts and shares are approximate.", "A shell's centre is the mean energy of the middle 80% of its filled states, over all its element's atoms, and its marks are the means around their 10% and 90% points. Its count includes its share of the bonds, so a formally empty shell has one too.", "What a shell has below the lowest energy that is counted, as in the 2s bands of N, O and F, is left out, so its count can be short.", "Energies are from the valence-band top, and states are counted down to −12 eV, or −17 for Bi 6s. A shell may have gaps between its marks, so its centre is a mean and needn't be a level. Weight in a distant band can pull a mark far out, and the centre too.", "The shares of the highest filled and the lowest empty state are means over any states that are degenerate with them. Those within 0.3 eV can differ, since a flatter band nearby can outweigh that state.", "The rest of the states lies in shells that aren't named, such as most elements' outer s, or in no orbital, as between the atoms. Most metals' empty p shells aren't projected on, so their neighbours' counts and shares take in part of that weight.", "The empty d shell of Ra is projected on for the shares, and not for the counts.", "The d shell of Ra is wide enough to take in part of the neighbours' states, so its weight in the filled states can be too high.", "These states are calculated without spin–orbit coupling, which would split Bi 6p.", "The remaining notes are on the crystal's structure and ground state.", "Nearly all the compounds of Ra from which the hull is built are copies of like elements' compounds, so a missing competing phase is likelier than usual."], "values": {"filled_shells": {"Bi 6s": {"electrons_per_atom": 1.0, "centre_eV": -8.36, "lower_mark_eV": -10.0, "upper_mark_eV": -6.3}, "Bi 6p": {"electrons_per_atom": 1.1, "centre_eV": -3.58, "lower_mark_eV": -6.5, "upper_mark_eV": -1.8}, "O 2p": {"electrons_per_atom": 5.1, "centre_eV": -1.35, "lower_mark_eV": -4.4, "upper_mark_eV": -0.3}}, "shares_within_0.3_eV_of_the_valence_band_top_percent": {"O 2p": 96, "Ra 6d": 1, "the rest": 2}, "shares_within_0.3_eV_of_the_conduction_band_bottom_percent": {"O 2p": 54, "Bi 6s": 24, "Ra 6d": 3, "the rest": 18}, "shares_of_the_highest_filled_state_percent": {"O 2p": 99, "the rest": 1}, "shares_of_the_lowest_empty_state_percent": {"O 2p": 50, "Bi 6s": 24, "Ra 6d": 4, "the rest": 22}}, "structure": {"cell": {"a": 8.665}, "sites": [["Na", "2a", 0, 0, 0], ["Ra", "8c", 0.25, 0.25, 0.25], ["Bi", "6b", 0, 0.5, 0.5], ["O", "12d", 0.25, 0, 0.5], ["O", "12e", 0.2684, 0, 0]], "relaxed_in": "r²SCAN", "starting_structure": "a guess, made by putting other elements into another crystal's structure, with its cell estimated from like compounds, by learned potentials and a fit to DFT's volumes"}, "ground_state": {"method": "r²SCAN", "program": "our DFT code", "energy_above_hull_meV_per_atom": 0, "magnetic_order": "none"}, "notes_on_the_results": {"notes": ["The remaining notes are on the crystal's structure and ground state.", "At its size, the gap in r²SCAN is typically 20 to 40% too narrow, by our tests, and can be under half the real one."]}, "run_times": {"this_property": ["Our DFT code, r²SCAN single point with density of states, 2 runs (20 atoms, 5×5×5 k-mesh, 9×9×9 k-mesh for the density of states): 28 to 66 s each on 16 vCPUs (Intel Xeon).", "Of these, the runs added for the analysis of the shells (methods run: r²SCAN) used 18 vCPU-minutes.", "Of these, the runs added for the analysis of the band edges (methods run: r²SCAN) used 7.5 vCPU-minutes.", "A calculation may also rest on runs that weren't added for it."]}}